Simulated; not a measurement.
{"series": "On chlorides, heavier halides and chlorinated surfaces, a metal atom takes 2 NMe₃", "what_changes": "the surface", "about": "These values are gathered from the members' own records, and the series may have further members that aren't given here. A pair of members is compared in the methods that have both. The methods disagree on it if two put it in opposite orders, each by more than any stated margin, and it's otherwise too close to tell if one is within that margin. Signs are counted likewise. A percentage is null where the mean size is within the margin. Agreement between methods doesn't show that they're right.", "quantities": [{"quantity": "the energy to take up the last ligand, in eV"}, {"quantity": "the energy for the atom to leave with its ligands, in eV"}, {"quantity": "the energy of the whole removal from this site, in eV"}, {"quantity": "the energy of the whole removal from the bulk crystal, in eV", "methods_and_checks": ["A model of a step in thermal atomic layer etching. Materials and reagents are varied systematically, so this pair needn't be a known or workable etch. Each value is the energy of its equation's right side less the left, so a large positive one is a very unfavourable step. What isn't in square brackets is a gas. Each gas is the one written molecule, though some would condense or form dimers, as those of Al and Ga do strongly. Plane-wave PAW DFT, with no zero-point terms. Learned potentials proposed the structures, r²SCAN+rVV10 converged them, and any other method is a single point on those. RPBE has no dispersion term, so can put a state that dispersion binds, as it does a large adsorbed molecule, far too high. This sort of step hasn't been checked against measurements on surfaces. With two or more ligands on the atom, one search alone can miss a far lower form. "], "members": [{"member": "CoCl₂(10-14)", "note": "[Co's share of the crystal] + 2 NMe₃ → CoCl₂(NMe₃)₂. It doesn't depend on the face.", "r²SCAN+rVV10": -0.46, "HSE06-D3(BJ)": -0.26, "rev-vdW-DF2": -0.51, "RPBE": -0.65, "ωB97M-V": -0.33}, {"member": "CoCl₂(10-14) with one added CoCl₂ unit", "note": "[Co's share of the crystal] + 2 NMe₃ → CoCl₂(NMe₃)₂. It doesn't depend on the face.", "r²SCAN+rVV10": -0.46, "HSE06-D3(BJ)": -0.26, "rev-vdW-DF2": -0.51, "RPBE": -0.65, "ωB97M-V": -0.33}, {"member": "CuCl(110)", "note": "[Cu's share of the crystal] + 2 NMe₃ → CuCl(NMe₃)₂. It doesn't depend on the face. Its own record lists a doubt.", "r²SCAN+rVV10": 0.08, "HSE06-D3(BJ)": 0.4, "rev-vdW-DF2": 0.02, "RPBE": 0.0, "ωB97M-V": 0.08}, {"member": "CuCl₂(001)", "note": "[Cu's share of the crystal] + 2 NMe₃ → CuCl₂(NMe₃)₂. It doesn't depend on the face.", "r²SCAN+rVV10": -0.48, "HSE06-D3(BJ)": -0.25, "rev-vdW-DF2": -0.47, "RPBE": -0.51}, {"member": "LaCl₃(10-10)", "note": "[La's share of the crystal] + 2 NMe₃ → LaCl₃(NMe₃)₂. It doesn't depend on the face.", "r²SCAN+rVV10": 0.81, "HSE06-D3(BJ)": 0.98, "rev-vdW-DF2": 0.67, "RPBE": -0.13, "ωB97M-V": 1.02}, {"member": "MgCl₂(10-14)", "note": "[Mg's share of the crystal] + 2 NMe₃ → MgCl₂(NMe₃)₂. It doesn't depend on the face.", "r²SCAN+rVV10": 0.02, "HSE06-D3(BJ)": 0.16, "rev-vdW-DF2": 0.0, "RPBE": -0.11, "ωB97M-V": 0.03}, {"member": "MnCl₂(10-14)", "note": "[Mn's share of the crystal] + 2 NMe₃ → MnCl₂(NMe₃)₂. It doesn't depend on the face.", "r²SCAN+rVV10": -0.04, "HSE06-D3(BJ)": 0.16, "rev-vdW-DF2": -0.18, "RPBE": -0.33, "ωB97M-V": 0.05}, {"member": "NiCl₂(10-14)", "note": "[Ni's share of the crystal] + 2 NMe₃ → NiCl₂(NMe₃)₂. It doesn't depend on the face.", "r²SCAN+rVV10": -0.1, "HSE06-D3(BJ)": 0.0, "rev-vdW-DF2": -0.11, "RPBE": -0.26, "ωB97M-V": -0.09}, {"member": "NiCl₂(10-14) with one added NiCl₂ unit", "note": "[Ni's share of the crystal] + 2 NMe₃ → NiCl₂(NMe₃)₂. It doesn't depend on the face.", "r²SCAN+rVV10": -0.1, "HSE06-D3(BJ)": 0.0, "rev-vdW-DF2": -0.11, "RPBE": -0.26, "ωB97M-V": -0.09}, {"member": "α-PdCl₂(110)", "note": "[Pd's share of the crystal] + 2 NMe₃ → PdCl₂(NMe₃)₂. It doesn't depend on the face.", "r²SCAN+rVV10": -0.75, "HSE06-D3(BJ)": -0.47, "rev-vdW-DF2": -0.73, "RPBE": -0.72}, {"member": "δ-ZnCl₂(100)", "note": "[Zn's share of the crystal] + 2 NMe₃ → ZnCl₂(NMe₃)₂. It doesn't depend on the face.", "r²SCAN+rVV10": -0.62, "HSE06-D3(BJ)": -0.44, "rev-vdW-DF2": -0.59, "RPBE": -0.49, "ωB97M-V": -0.62}], "agreement": {"margin": 0.03, "all methods but RPBE": {"on_each_member's_sign": {"agree": 6, "disagree": 1, "too_close_to_tell": 4}, "on_each_pair's_order": {"agree": 45, "disagree": 2, "too_close_to_tell": 8}}, "all methods": {"on_each_member's_sign": {"agree": 5, "disagree": 3, "too_close_to_tell": 3}, "on_each_pair's_order": {"agree": 40, "disagree": 5, "too_close_to_tell": 10}}, "HSE06-D3(BJ) against r²SCAN+rVV10": {"on_each_member's_sign": {"agree": 7, "disagree": 1, "too_close_to_tell": 3}, "on_each_pair's_order": {"agree": 49, "disagree": 0, "too_close_to_tell": 6}, "mean_difference": 0.193, "mean_absolute_difference_as_percent_of_the_mean_size": 54.1, "mean_absolute_difference_in_changes_between_members_as_percent_of_their_mean_size": 16.3}, "rev-vdW-DF2 against r²SCAN+rVV10": {"on_each_member's_sign": {"agree": 9, "disagree": 0, "too_close_to_tell": 2}, "on_each_pair's_order": {"agree": 48, "disagree": 2, "too_close_to_tell": 5}, "mean_difference": -0.0382, "mean_absolute_difference_as_percent_of_the_mean_size": 13.8, "mean_absolute_difference_in_changes_between_members_as_percent_of_their_mean_size": 13.7}, "ωB97M-V against r²SCAN+rVV10": {"on_each_member's_sign": {"agree": 7, "disagree": 1, "too_close_to_tell": 1}, "on_each_pair's_order": {"agree": 32, "disagree": 0, "too_close_to_tell": 4}, "mean_difference": 0.0656, "mean_absolute_difference_as_percent_of_the_mean_size": 21.9, "mean_absolute_difference_in_changes_between_members_as_percent_of_their_mean_size": 18.5}, "RPBE against r²SCAN+rVV10": {"on_each_member's_sign": {"agree": 8, "disagree": 1, "too_close_to_tell": 2}, "on_each_pair's_order": {"agree": 44, "disagree": 5, "too_close_to_tell": 6}, "mean_difference": -0.183, "mean_absolute_difference_as_percent_of_the_mean_size": 59.4, "mean_absolute_difference_in_changes_between_members_as_percent_of_their_mean_size": 55.3}}}]}